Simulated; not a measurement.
{"property": "ideal strength in uniaxial strain", "host": "AlAs", "host_structure": "zinc-blende", "load": "uniaxial strain normal to (1 0 0)", "series": ["Ideal strengths of zinc-blende AlAs", "The ideal strength of zinc-blende crystals in uniaxial strain normal to (1 0 0)"], "definition": "The crystal is stretched along z, the normal to (1 0 0), with that plane's lattice held, as in a film on a rigid substrate. Its atoms relax, and its planes may slide. The x axis is along [0 1 0]. The ideal strength is the first peak of the true stress against the engineering strain, along a path that keeps the cell's periodicity and the symmetry that the load leaves. It is an upper bound for a crystal with no defects, and real ones usually fail far below it.", "method": "r²SCAN, PBEsol and RPBE each relaxed the crystal and followed its own path, in VASP 6.6.1 (a patched build), in a cell of 2 atoms with 5,832 k-points and Gaussian smearing of 0.1 eV. All values are from plane waves to 600 eV and the PAW datasets Al and As_d. Stresses were corrected for the basis's Pulay stress. An optimiser of ours relaxed whatever the load's symmetry leaves free, until what was left should change the stress by about 1% or 0.02 GPa, though a point, even the peak, can be some 6% high where the crystal is about to give way. A fall of under 2% or 0.03 GPa isn't counted as a peak. The peak is the highest calculated point, so its strain can be off by half a step, and its stress can be about 2% low. HSE06 is a single point at r²SCAN's peak, on 125 k-points. Its stress is the slope of its energy along that path, with r²SCAN's change to the finer mesh added, so it only estimates its own peak. The runs had no spin, and at the highest stress a start from parallel moments found no lower state. r²SCAN's path was tested near its highest stress, and further back if it was unstable there. The test took the phonons by finite displacements (Phonopy), at the 16 wavevectors of a supercell of 32 atoms with 54 k-points, and long waves in every direction from the elastic constants under that stress. It misses instabilities at other wavevectors, and any that has healed by that strain. Wavevectors are in the conventional cell's reciprocal vectors. Gaps are those on the k-mesh. There is no spin–orbit coupling, zero-point motion or temperature.", "known_errors": "Values of this sort haven't been checked against measurements. In a sample of cases, a finer k-mesh with less smearing moved most peaks by under 1%, but several metals' by up to 7%. Where a curve pauses, the mesh can also decide whether that pause counts as the first peak, and so change the value severalfold. Single points in a second code, our DFT code, on the same structures gave most peak stresses within 2%, and all over 1 GPa within 6%. Where PBEsol's peak was estimated in the same way as HSE06's, as a test, it missed that functional's own by 1% at the median, but by over 10% in a few cases.", "peak_stress_GPa": {"r2SCAN": 24.8, "PBEsol": 22.1, "RPBE": 20.0, "HSE06": 26.6}, "agreement": "The methods span 6.6 GPa, or 28% of their mean size.", "strain_at_the_peak_percent": {"r2SCAN": 36.0, "PBEsol": 36.0, "RPBE": 36.0}, "how_the_path_ends": {"r2SCAN, PBEsol and RPBE": "The stress passes through a smooth peak."}, "earlier_instability": "In r²SCAN no tested phonon or long wave is clearly unstable at a strain of 33.0%, where the stress is 99% of its highest.", "peak_stress_over_modulus_under_this_load_r2SCAN": 0.212, "unstrained_crystal": {"space_group": "F-43m (216)", "conventional_cell_to_which_the_indices_refer": {"r2SCAN": {"a_ang": 5.675}, "PBEsol": {"a_ang": 5.675}, "RPBE": {"a_ang": 5.769}}, "modulus_under_this_load_from_the_elastic_constants_r2SCAN_GPa": 117, "the_same_from_a_parabola_through_the_path's_first_three_points_r2SCAN_GPa": 117, "structure_r2SCAN": {"cell_ang": [[2.838, 2.838, 0.0], [0.0, 2.838, 2.838], [2.838, 0.0, 2.838]], "atoms_ang": ["Al 0.000 0.000 0.000", "As 1.419 1.419 1.419"]}}, "path_r2SCAN": {"columns": ["strain_percent", "stress_GPa", "energy_meV_per_atom", "volume_change_percent", "the_Al–As_bond_that_stretches_most_ang", "gap_eV"], "rows": ["0.0 | 0.0 | 0.0 | 0.0 | 2.457 | 1.81", "1.2 | 1.39 | 1.2 | 1.2 | 2.467 | 1.78", "3.0 | 3.42 | 7.5 | 3.0 | 2.482 | 1.75", "6.0 | 6.65 | 29.2 | 6.0 | 2.508 | 1.69", "9.0 | 9.68 | 64.2 | 9.0 | 2.533 | 1.63", "12.0 | 12.5 | 111.8 | 12.0 | 2.56 | 1.34", "15.0 | 15.0 | 170.7 | 15.0 | 2.586 | 1.0", "18.0 | 17.3 | 240.0 | 18.0 | 2.613 | 0.66", "21.0 | 19.3 | 318.6 | 21.0 | 2.641 | 0.31", "24.0 | 21.1 | 405.2 | 24.0 | 2.669 | 0.0", "27.0 | 22.5 | 498.5 | 27.0 | 2.697 | 0.0", "30.0 | 23.7 | 597.4 | 30.0 | 2.725 | 0.0", "33.0 | 24.4 | 700.4 | 33.0 | 2.754 | 0.0", "36.0 | 24.8 | 805.7 | 36.0 | 2.784 | 0.0", "39.0 | 24.7 | 911.6 | 39.0 | 2.813 | 0.0", "42.0 | 24.4 | 1016.6 | 42.0 | 2.843 | 0.0", "45.0 | 23.8 | 1119.6 | 45.0 | 2.874 | 0.0"]}, "tests_of_stability_r2SCAN": {"columns": ["strain_percent", "lowest_phonon", "stiffness_of_the_softest_long_wave_GPa"], "rows": ["33.0 | 1.29 THz at q = (0, 1, 0) | 4.2"]}, "path_PBEsol_strain_percent_and_stress_GPa": "0.0 0.01; 1.2 1.29; 3.0 3.17; 6.0 6.15; 9.0 8.94; 12.0 11.5; 15.0 13.9; 18.0 16.0; 21.0 17.8; 24.0 19.3; 27.0 20.6; 30.0 21.5; 33.0 21.9; 36.0 22.1; 39.0 22.0; 42.0 21.7; 45.0 21.1", "path_RPBE_strain_percent_and_stress_GPa": "0.0 0.0; 1.2 1.19; 3.0 2.93; 6.0 5.69; 9.0 8.25; 12.0 10.6; 15.0 12.7; 18.0 14.6; 21.0 16.3; 24.0 17.6; 27.0 18.7; 30.0 19.5; 33.0 20.0; 36.0 20.0; 39.0 19.9; 42.0 19.6", "at_the_highest_stress_r2SCAN": {"space_group": "I-4m2 (119)", "stresses_xx_yy_zz_yz_xz_xy_GPa_tension_positive": [4.33, 4.33, 24.8, 0.0, 0.0, 0.0], "bonds_in_the_cell_with_their_lengths_unstrained_and_here_ang": ["4 Al–As: 2.46 to 2.78"], "structure": {"cell_ang": [[2.838, 2.838, 0.0], [0.0, 2.838, 3.859], [2.838, 0.0, 3.859]], "atoms_ang": ["Al 0.000 0.000 0.000", "As 1.419 1.419 1.930"]}}, "gaps_there_on_HSE06's_mesh_eV": {"HSE06": 0.0, "r2SCAN": 0.0}, "run_times": ["r²SCAN relaxation of the crystal, in VASP (2 atoms): 198 s on 16 vCPUs (AMD EPYC).", "r²SCAN relaxations along the path, in VASP (2 atoms): 917 s on 16 vCPUs (AMD EPYC).", "r²SCAN single point at the peak, and a trial of moments, in VASP (2 atoms): 286 s on 16 vCPUs (AMD EPYC).", "HSE06 single point at the peak, in VASP (2 atoms): 248 s on 32 vCPUs (AMD EPYC).", "r²SCAN single point at the peak, in VASP (2 atoms): 15 s on 16 vCPUs (AMD EPYC).", "r²SCAN phonons and stiffness of the unstrained crystal, in VASP (32 atoms): 2,181 s on 32 vCPUs (AMD EPYC).", "r²SCAN phonons and stiffness of the strained crystal, in VASP (32 atoms): 3,313 s on 32 vCPUs (AMD EPYC).", "PBEsol relaxation of the crystal, in VASP (2 atoms): 16 s on 16 vCPUs (AMD EPYC).", "PBEsol relaxations along the path, in VASP (2 atoms): 250 s on 16 vCPUs (Intel Xeon).", "RPBE relaxation of the crystal, in VASP (2 atoms): 34 s on 16 vCPUs (AMD EPYC).", "RPBE relaxations along the path, in VASP (2 atoms): 316 s on 16 vCPUs (AMD EPYC)."]}